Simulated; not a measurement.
{"material": "P6/mmm ZrB₂(11-20) on Pnma LaInO₃(110)", "family": "metals on semiconductors and insulators", "design": {"substrate": "LaInO3", "film": "ZrB2", "fit": 1}, "method": "One abrupt interface between two stoichiometric slabs in vacuum, at 0 K, with the film strained to the substrate. Indices are on the axes of each space group's standard setting. Each crystal was relaxed beforehand in r²SCAN+rVV10 in VASP. The learned potential PET-MAD ranked its faces and endings, and with D3 chose the arrangement, and but for magnetic metals and some other magnets set the film's thinning and inner displacements and each slab's far face, which DFT holds as they are. r²SCAN+rVV10 in our DFT code (PAW, 480 eV, dipole correction) relaxed up to 6 Å on each side of the interface, and the same atoms of each slab alone, for up to three pairs of endings. The values are those of the pair with the highest work of separation less the cost of its two cuts, which is the potential's less what the bare slabs gain in DFT. Band edges are those of the unstrained bulk crystals in HSE06, plus any spin–orbit shift from r²SCAN in VASP, lined up by the atoms' potentials in each slab's middle, and followed to the interface along any field there.", "check_against_measurements": {"summary": "The barriers were compared with published measurements on 249 pairs, whatever face was measured and with a pair's two barriers related by its measured gap, and were 0.45 eV off for electrons and 0.53 for holes (root mean square), with the largest misses on wide gaps. Their differences between two substrates under one metal beat predicting none, though for electrons only narrowly without the gaps of over 5 eV, but those between two metals on one substrate didn't: they were 0.44 eV off against 0.38, though 70% of those measured at 0.2 eV or more had the right sign. The works were compared with those of 62 pairs, mostly from liquid drops on ceramics or glass and then raised by 28% (the median by which the solid metals' calculated surface energies exceed their liquids' measured surface tensions), and were 0.76 J/m² too high on average, most of all on nitrides, SiC and diamond, and their differences were worse than predicting none (1.04 against 0.54 J/m²). The dipole is unchecked. Where two metals' barriers were calculated to differ by 0.65 eV or more, the measured difference was typically a third of that, so a ranking of metals is the calculation's, and may not hold in real contacts. The 25 electron barriers that were calculated at 0.6 eV or less, with 1.5 eV or more for holes, were 0.5 eV too low on average. About a fifth of the library was added after this comparison: most of its magnets, ordered alloys and semimetals, every crystal of over 24 atoms, and those with Pr, Nd or a noble gas. Eleven electron barriers with those metals, seven of them Cr's, were then 0.77 eV off, or 0.43 without Cr on BN, which was 2.2 eV too low. Three more were stopped unfinished.", "properties": {"electron barrier": {"bar": "missed, with an error in a change of substrate of 0.63 eV, against a bar of 0.40 and 1.31 for predicting no change", "least_change_taken_as_resolved": "0.65 eV"}, "hole barrier": {"bar": "missed, with an error in a change of substrate of 0.80 eV, against a bar of 0.40 and 1.71 for predicting no change", "least_change_taken_as_resolved": "0.8 eV"}}, "failed": {"a barrier's change between two metals on one substrate": "an error of 0.44 eV, against a bar of 0.40 and 0.38 for predicting no change", "work of separation": "an error in a change of 1.04 J/m², against a bar of 0.45 and 0.54 for predicting no change"}}, "known_limit": "Against measurements of liquid metals on crystals with a gap, this method's works of separation did worse than predicting no change. They are those of ideal, clean faces, and can be many times the measured ones, above all on diamond, SiC and nitrides.", "warnings": ["Nothing tests how far the two crystals would react in time, or whether this interface could be grown. Other faces, endings or oxygen contents can give very different values."], "caution": "Some of these results are doubtful; see the notes after them.", "substrate": {"formula": "LaInO3", "space_group": "Pnma", "lattice_lengths_A": [5.941, 8.227, 5.723], "face": "(110)", "cells_in_the_ending": 1, "outer_planes_before_relaxing": "O₂, LaO at 0.6 Å, In₂ at 1.4 Å, LaO at 2.2 Å (the cut goes through a plane of LaO₃, and leaves it partly filled, with O₂)", "on_the_relaxed_bare_face": "each element's outermost atom lies at a depth of 0.0 Å for O, 0.4 Å for La and 1.3 Å for In", "hse06_gap_eV": 4.35, "r2scan_rvv10_gap_without_spin_orbit_coupling_eV": 3.51, "spin_orbit_coupling_included": true, "bare_ionisation_energy_eV": 6.92, "bare_electron_affinity_eV": 2.57}, "film": {"formula": "ZrB2", "space_group": "P6/mmm", "lattice_lengths_A": [3.165, 3.165, 3.547], "face": "(11-20)", "cells_in_the_ending": 1, "outer_planes_before_relaxing": "ZrB₂, ZrB₂ at 1.6 Å", "on_the_relaxed_bare_face": "each element's outermost atom lies at a depth of 0.0 Å for Zr and 0.2 Å for B", "note": "The lattice lengths are the unstrained crystal's, and the bare levels the strained film's.", "bare_work_function_eV": 4.34}, "fit": "3 cells of ZrB₂(11-20) on 1 of LaInO₃(110), with [1-100] along [001], in 58.1 Å² and 152 atoms; the film is strained by +4.4% and −4.6% in the plane and +0.7% along its normal", "values": {"electron_barrier_eV": 1.01, "hole_barrier_eV": 3.34, "work_of_separation_J_per_m2": 2.76, "shortest_distance_across_A": 1.42, "interface_dipole_eV": 0.77}, "standard_errors": {}, "definitions": {"electron_barrier_eV": "The substrate's conduction edge less the Fermi level.", "hole_barrier_eV": "The Fermi level less the substrate's valence edge.", "work_of_separation_J_per_m2": "The energy to part the interface into two relaxed slabs, with the film still strained.", "shortest_distance_across_A": "The shortest distance between an atom of the substrate and one of the film.", "interface_dipole_eV": "How far joining raises the film's levels against the substrate's, from where a common vacuum level puts them."}, "search": ["the learned potential PET-MAD, with D3's dispersion, relaxed 32 placings of 2 pairs of endings, and has a work of separation of 2.71 J/m² for this one", "LaInO₃ ends, before relaxing and in one cell of its face, in O₂, LaO at 0.6 Å, In₂ at 1.4 Å, LaO at 2.2 Å (the cut goes through a plane of LaO₃, and leaves it partly filled, with O₂)", "ZrB₂ ends, before relaxing and in one cell of its face, in ZrB₂, ZrB₂ at 1.6 Å"], "other_endings": ["in the same DFT with LaInO₃ ending in La, O₂ at 0.4 Å, O at 0.8 Å, In₂ at 1.5 Å (the cut goes through a plane of LaO₄, and leaves it partly filled, with O₂), which ranks 0.25 J/m² behind: electron barrier 1.69 eV, hole barrier 2.66 eV, dipole +1.09 eV and work of separation 2.49 J/m², with a bare ionisation energy of 5.91 eV for LaInO₃ and B–O nearest across (its joined cell's furthest atom, of O, moved 1.23 Å; less sure, for a rearranged joined cell and the start of a reaction or of mixing)"], "bonding": "shortest distance across 1.42 Å (B–O, the film's atom first); contacts within 1.17 times their covalent radii and 0.7 Å of both atoms' shortest: B–O 3.4 per nm² at 1.42 Å, Zr–O 1.7 per nm² at 2.12 Å, B–In 1.7 per nm² at 2.41 Å, B–La 1.7 per nm² at 2.55 Å, Zr–In 1.7 per nm² at 2.88 Å", "structure": {"cell_A": [[5.723, 0.0, 0.0], [0.0, 10.147, 0.0], [0.0, 0.0, 46.08]], "symbols": "O O La O In In O La O O O O La O In In O La O O O O La O In In O La O O O O La O In In O La O O O O La O In In O La O O O O La O In In O La O O O O La O In In O La O O O O La O In In O La O O Zr B B Zr B B Zr B B Zr B B Zr B B Zr B B Zr B B Zr B B Zr B B Zr B B Zr B B Zr B B Zr B B Zr B B Zr B B Zr B B Zr B B Zr B B Zr B B Zr B B Zr B B Zr B B Zr B B Zr B B", "substrate_atoms": 80, "positions_from_the_learned_potential_A": [[0.67, 5.76, 7.0], [3.66, 7.59, 7.5], [2.81, 5.47, 7.42], [4.09, 3.31, 7.61], [2.74, 2.13, 8.48], [5.56, 7.08, 8.28], [1.36, 0.71, 8.8], [2.85, 8.9, 9.26], [1.98, 3.94, 9.3], [4.51, 5.69, 9.56], [1.66, 6.86, 9.58], [5.19, 8.66, 9.68], [5.44, 3.56, 9.61], [4.03, 1.36, 9.99], [0.09, 0.33, 10.62], [2.76, 5.37, 10.74], [1.78, 9.39, 11.38], [0.08, 7.26, 11.63], [0.68, 2.16, 11.58], [3.95, 3.88, 11.83], [1.1, 5.12, 12.02], [3.49, 6.89, 12.1], [2.97, 1.73, 12.17], [4.63, 9.8, 12.39], [2.86, 8.69, 13.08], [0.0, 3.62, 13.08], [1.12, 7.6, 13.75], [2.77, 5.47, 14.03], [2.21, 0.37, 14.07], [4.6, 2.17, 14.25], [1.74, 3.33, 14.33], [5.07, 5.13, 14.51], [5.63, 0.03, 14.55], [3.98, 8.05, 14.83], [0.0, 6.96, 15.49], [2.86, 1.88, 15.49], [1.74, 5.86, 16.16], [0.09, 3.74, 16.44], [0.65, 8.78, 16.48], [3.98, 0.43, 16.65], [1.12, 1.59, 16.74], [3.52, 3.39, 16.92], [2.95, 8.44, 16.95], [4.6, 6.31, 17.24], [2.86, 5.22, 17.9], [0.0, 0.14, 17.9], [1.12, 4.12, 18.57], [2.77, 2.0, 18.85], [2.21, 7.04, 18.89], [4.6, 8.84, 19.06], [1.74, 10.0, 19.15], [5.07, 1.65, 19.32], [5.63, 6.7, 19.36], [3.98, 4.57, 19.64], [0.0, 3.48, 20.31], [2.86, 8.55, 20.31], [1.74, 2.37, 21.04], [0.1, 0.32, 21.3], [0.65, 5.31, 21.25], [3.95, 7.09, 21.49], [1.1, 8.33, 21.56], [3.51, 10.06, 21.76], [2.93, 4.92, 21.76], [4.65, 2.78, 22.07], [2.91, 1.69, 22.81], [5.72, 6.83, 22.6], [1.16, 0.69, 23.6], [2.73, 8.68, 23.68], [2.21, 3.52, 23.67], [4.71, 5.27, 23.85], [1.77, 6.46, 23.76], [5.02, 8.35, 24.21], [5.68, 3.02, 24.18], [4.22, 1.17, 24.49], [5.72, 0.01, 25.5], [2.89, 4.95, 25.1], [1.58, 8.61, 25.72], [0.04, 6.69, 25.65], [1.01, 3.66, 26.67], [3.59, 7.16, 26.8], [5.15, 8.78, 39.08], [3.18, 0.32, 38.94], [1.39, 0.32, 38.94], [2.28, 8.78, 37.44], [0.38, 0.32, 37.47], [4.19, 0.32, 37.47], [5.14, 8.78, 35.86], [3.25, 0.32, 35.84], [1.31, 0.32, 35.84], [2.28, 8.78, 34.25], [0.38, 0.32, 34.25], [4.18, 0.32, 34.25], [5.14, 8.79, 32.67], [3.24, 0.33, 32.66], [1.32, 0.33, 32.66], [2.28, 8.79, 31.07], [0.38, 0.33, 31.05], [4.16, 0.33, 31.08], [5.16, 8.81, 29.51], [3.19, 0.32, 29.43], [1.33, 0.33, 29.38], [2.27, 8.72, 27.7], [0.23, 0.38, 27.86], [4.17, 0.31, 27.97], [5.15, 2.01, 39.08], [3.18, 3.71, 38.94], [1.39, 3.7, 38.94], [2.28, 2.01, 37.44], [0.38, 3.7, 37.47], [4.19, 3.7, 37.47], [5.14, 2.01, 35.86], [3.25, 3.7, 35.84], [1.31, 3.71, 35.84], [2.28, 2.01, 34.25], [0.38, 3.71, 34.25], [4.18, 3.71, 34.25], [5.14, 2.01, 32.66], [3.25, 3.7, 32.67], [1.32, 3.7, 32.66], [2.27, 2.01, 31.05], [0.39, 3.69, 31.06], [4.17, 3.69, 31.1], [5.11, 2.0, 29.46], [3.23, 3.7, 29.46], [1.32, 3.69, 29.46], [2.27, 2.06, 27.77], [0.26, 3.71, 27.9], [4.21, 3.73, 27.99], [5.15, 5.4, 39.08], [3.18, 7.09, 38.94], [1.39, 7.09, 38.94], [2.28, 5.4, 37.44], [0.38, 7.09, 37.47], [4.19, 7.09, 37.47], [5.14, 5.4, 35.86], [3.25, 7.09, 35.84], [1.31, 7.09, 35.84], [2.28, 5.4, 34.25], [0.38, 7.09, 34.25], [4.18, 7.09, 34.25], [5.14, 5.39, 32.67], [3.25, 7.09, 32.67], [1.32, 7.09, 32.68], [2.29, 5.39, 31.09], [0.41, 7.09, 31.12], [4.18, 7.09, 31.09], [5.16, 5.38, 29.54], [3.27, 7.1, 29.51], [1.35, 7.09, 29.53], [2.35, 5.38, 27.87], [0.4, 7.06, 28.14], [4.3, 7.09, 28.04]], "relaxed_positions_A": [[0.67, 5.76, 7.0], [3.66, 7.59, 7.5], [2.81, 5.47, 7.42], [4.09, 3.31, 7.61], [2.74, 2.13, 8.48], [5.56, 7.08, 8.28], [1.36, 0.71, 8.8], [2.85, 8.9, 9.26], [1.98, 3.94, 9.3], [4.51, 5.69, 9.56], [1.66, 6.86, 9.58], [5.19, 8.66, 9.68], [5.44, 3.56, 9.61], [4.03, 1.36, 9.99], [0.09, 0.33, 10.62], [2.76, 5.37, 10.74], [1.78, 9.39, 11.38], [0.08, 7.26, 11.63], [0.68, 2.16, 11.58], [3.95, 3.88, 11.83], [1.1, 5.12, 12.02], [3.49, 6.89, 12.1], [2.97, 1.73, 12.17], [4.63, 9.8, 12.39], [2.86, 8.69, 13.08], [0.0, 3.62, 13.08], [1.12, 7.6, 13.75], [2.77, 5.47, 14.03], [2.21, 0.37, 14.07], [4.6, 2.17, 14.25], [1.74, 3.33, 14.33], [5.07, 5.13, 14.51], [5.63, 0.03, 14.55], [3.98, 8.05, 14.83], [0.0, 6.96, 15.49], [2.86, 1.88, 15.49], [1.74, 5.86, 16.16], [0.09, 3.74, 16.44], [0.65, 8.78, 16.48], [3.98, 0.43, 16.65], [1.12, 1.59, 16.74], [3.52, 3.39, 16.92], [2.95, 8.44, 16.95], [4.6, 6.31, 17.24], [2.86, 5.22, 17.9], [0.0, 0.14, 17.9], [1.12, 4.12, 18.57], [2.77, 2.0, 18.85], [2.21, 7.04, 18.89], [4.6, 8.84, 19.06], [1.74, 10.0, 19.15], [5.07, 1.65, 19.32], [5.63, 6.7, 19.36], [3.98, 4.57, 19.64], [0.0, 3.48, 20.31], [2.86, 8.55, 20.31], [1.75, 2.38, 21.02], [0.1, 0.31, 21.33], [0.65, 5.31, 21.24], [3.96, 7.08, 21.46], [1.1, 8.32, 21.55], [3.51, 10.06, 21.75], [2.93, 4.92, 21.76], [4.65, 2.79, 22.06], [2.92, 1.7, 22.8], [5.71, 6.83, 22.61], [1.18, 0.68, 23.57], [2.71, 8.69, 23.7], [2.21, 3.52, 23.68], [4.69, 5.26, 23.86], [1.76, 6.44, 23.77], [5.0, 8.35, 24.17], [5.68, 3.0, 24.21], [4.24, 1.18, 24.46], [5.7, 0.0, 25.53], [2.89, 4.97, 25.09], [1.55, 8.6, 25.73], [0.03, 6.7, 25.65], [0.99, 3.67, 26.68], [3.6, 7.19, 26.83], [5.16, 8.78, 39.11], [3.19, 0.32, 38.97], [1.4, 0.32, 38.97], [2.29, 8.78, 37.47], [0.39, 0.32, 37.5], [4.2, 0.32, 37.5], [5.15, 8.78, 35.89], [3.27, 0.32, 35.86], [1.32, 0.32, 35.87], [2.29, 8.78, 34.28], [0.4, 0.32, 34.28], [4.19, 0.32, 34.28], [5.15, 8.79, 32.7], [3.26, 0.33, 32.68], [1.32, 0.32, 32.68], [2.29, 8.79, 31.11], [0.4, 0.33, 31.07], [4.17, 0.33, 31.08], [5.18, 8.81, 29.51], [3.22, 0.31, 29.44], [1.34, 0.33, 29.41], [2.26, 8.72, 27.72], [0.25, 0.39, 27.89], [4.18, 0.32, 27.95], [5.16, 2.01, 39.11], [3.19, 3.7, 38.97], [1.4, 3.7, 38.97], [2.29, 2.01, 37.47], [0.39, 3.7, 37.5], [4.2, 3.7, 37.5], [5.15, 2.01, 35.89], [3.27, 3.7, 35.86], [1.32, 3.7, 35.87], [2.29, 2.01, 34.28], [0.4, 3.7, 34.28], [4.19, 3.7, 34.28], [5.15, 2.01, 32.69], [3.26, 3.69, 32.69], [1.32, 3.69, 32.68], [2.28, 2.01, 31.08], [0.4, 3.69, 31.08], [4.17, 3.69, 31.11], [5.12, 2.01, 29.47], [3.22, 3.69, 29.48], [1.32, 3.69, 29.46], [2.26, 2.06, 27.79], [0.24, 3.69, 27.89], [4.19, 3.72, 28.0], [5.16, 5.39, 39.11], [3.19, 7.09, 38.97], [1.4, 7.08, 38.97], [2.29, 5.39, 37.47], [0.39, 7.08, 37.5], [4.2, 7.08, 37.5], [5.15, 5.39, 35.89], [3.27, 7.08, 35.86], [1.32, 7.09, 35.87], [2.29, 5.39, 34.28], [0.4, 7.09, 34.28], [4.19, 7.09, 34.28], [5.16, 5.39, 32.7], [3.27, 7.09, 32.69], [1.32, 7.09, 32.7], [2.29, 5.38, 31.12], [0.42, 7.09, 31.13], [4.19, 7.09, 31.1], [5.16, 5.38, 29.53], [3.27, 7.1, 29.53], [1.37, 7.1, 29.56], [2.34, 5.37, 27.89], [0.42, 7.06, 28.15], [4.31, 7.08, 28.05]], "largest_force_eV_per_A": 0.025}, "notes_on_the_results": {"warnings": ["LaInO₃'s bare levels, and so the dipole, are those of its partly filled plane, and may be far from a real surface's. So may the line-up, where the crystals hardly bond.", "The crystals have begun to react or mix, and the values include that. These atoms have lost at least half of their shortest bonds to their own crystal, and are bonded to the other: 1 O of LaInO₃ (from In to B)."]}, "run_times": ["structure search with the learned potential PET-MAD and D3 (152 atoms): 337 s on 16 vCPUs (Intel Xeon).", "r²SCAN+rVV10 potentials and edges of a bulk crystal in our DFT code (20 atoms): 13 s on 16 vCPUs (AMD EPYC).", "HSE06 band edges of a bulk crystal in our DFT code (20 atoms): 16 s on 60 vCPUs (AMD EPYC).", "r²SCAN+rVV10 relaxation of a slab in our DFT code, 5 runs (72 to 152 atoms): 55 to 681 s each on 16 vCPUs (AMD EPYC, Intel Xeon).", "r²SCAN+rVV10 single point of a slab in our DFT code, 5 runs (72 to 152 atoms): 44 to 612 s each on 16 vCPUs (AMD EPYC, Intel Xeon)."]}